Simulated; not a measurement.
{"material": "P4/mbm Hf₃Si₂(100) on P-4m2 Ga₂AsP(001) [zincblende (100)]", "family": "metals on semiconductors and insulators", "design": {"substrate": "Ga2AsP", "film": "Hf3Si2", "fit": 1}, "method": "One abrupt interface between two stoichiometric slabs in vacuum, at 0 K, with the film strained to the substrate. Indices are on the axes of each space group's standard setting. Each crystal was relaxed beforehand in r²SCAN+rVV10 in VASP. The learned potential PET-MAD ranked its faces and endings, and with D3 chose the arrangement, and but for magnetic metals and some other magnets set the film's thinning and inner displacements and each slab's far face, which DFT holds as they are. r²SCAN+rVV10 in our DFT code (PAW, 480 eV, dipole correction) relaxed up to 6 Å on each side of the interface, and the same atoms of each slab alone, for up to three pairs of endings. The values are those of the pair with the highest work of separation less the cost of its two cuts, which is the potential's less what the bare slabs gain in DFT. Band edges are those of the unstrained bulk crystals in HSE06, plus any spin–orbit shift from r²SCAN in VASP, lined up by the atoms' potentials in each slab's middle, and followed to the interface along any field there.", "check_against_measurements": {"summary": "The barriers were compared with published measurements on 249 pairs, whatever face was measured and with a pair's two barriers related by its measured gap, and were 0.45 eV off for electrons and 0.53 for holes (root mean square), with the largest misses on wide gaps. Their differences between two substrates under one metal beat predicting none, though for electrons only narrowly without the gaps of over 5 eV, but those between two metals on one substrate didn't: they were 0.44 eV off against 0.38, though 70% of those measured at 0.2 eV or more had the right sign. The works were compared with those of 62 pairs, mostly from liquid drops on ceramics or glass and then raised by 28% (the median by which the solid metals' calculated surface energies exceed their liquids' measured surface tensions), and were 0.76 J/m² too high on average, most of all on nitrides, SiC and diamond, and their differences were worse than predicting none (1.04 against 0.54 J/m²). The dipole is unchecked. Where two metals' barriers were calculated to differ by 0.65 eV or more, the measured difference was typically a third of that, so a ranking of metals is the calculation's, and may not hold in real contacts. The 25 electron barriers that were calculated at 0.6 eV or less, with 1.5 eV or more for holes, were 0.5 eV too low on average. About a fifth of the library was added after this comparison: most of its magnets, ordered alloys and semimetals, every crystal of over 24 atoms, and those with Pr, Nd or a noble gas. Eleven electron barriers with those metals, seven of them Cr's, were then 0.77 eV off, or 0.43 without Cr on BN, which was 2.2 eV too low. Three more were stopped unfinished.", "properties": {"electron barrier": {"bar": "missed, with an error in a change of substrate of 0.63 eV, against a bar of 0.40 and 1.31 for predicting no change", "least_change_taken_as_resolved": "0.65 eV"}, "hole barrier": {"bar": "missed, with an error in a change of substrate of 0.80 eV, against a bar of 0.40 and 1.71 for predicting no change", "least_change_taken_as_resolved": "0.8 eV"}}, "failed": {"a barrier's change between two metals on one substrate": "an error of 0.44 eV, against a bar of 0.40 and 0.38 for predicting no change", "work of separation": "an error in a change of 1.04 J/m², against a bar of 0.45 and 0.54 for predicting no change"}}, "warnings": ["Under this face, Ga₂AsP's ordered cell has planes with unlike shares of As and P, where a random alloy's are alike. So its bare levels and the values belong to this ordering and ending, and needn't be the alloy's.", "Ga₂AsP is a small ordered cell, which stands for a crystal whose mixed atoms are usually disordered. Its gap and band edges may differ from a random one's by a few tenths of an eV.", "Nothing tests how far the two crystals would react in time, or whether this interface could be grown. Other faces, endings or oxygen contents can give very different values."], "caution": "Some of these results are doubtful; see the notes after them.", "substrate": {"formula": "Ga2AsP", "space_group": "P-4m2", "lattice_lengths_A": [3.912, 3.912, 5.561], "face": "(001)", "cells_in_the_ending": 2, "outer_planes_before_relaxing": "Ga, P₂ at 1.3 Å, Ga₂ at 2.7 Å", "on_the_relaxed_bare_face": "each element's outermost atom lies at a depth of 0.0 Å for Ga, 0.2 Å for P and 3.1 Å for As", "hse06_gap_eV": 1.76, "r2scan_rvv10_gap_without_spin_orbit_coupling_eV": 1.45, "spin_orbit_coupling_included": true, "bare_ionisation_energy_eV": 5.08, "bare_electron_affinity_eV": 3.32}, "film": {"formula": "Hf3Si2", "space_group": "P4/mbm", "lattice_lengths_A": [6.986, 6.986, 3.644], "face": "(100)", "cells_in_the_ending": 1, "outer_planes_before_relaxing": "Hf, Si at 0.9 Å, Hf at 1.2 Å, Hf at 2.3 Å", "on_the_relaxed_bare_face": "each element's outermost atom lies at a depth of 0.0 Å for Hf and 0.7 Å for Si", "note": "The lattice lengths are the unstrained crystal's, and the bare levels the strained film's.", "bare_work_function_eV": 3.47}, "fit": "5 cells of Hf₃Si₂(100) on 8 of Ga₂AsP(001), with [01-1] along [010], in 122.4 Å² and 228 atoms; the film is strained by +0.2% and −4.0% in the plane and +1.5% along its normal", "values": {"electron_barrier_eV": 1.07, "hole_barrier_eV": 0.69, "work_of_separation_J_per_m2": 2.75, "shortest_distance_across_A": 2.3, "interface_dipole_eV": -0.91}, "standard_errors": {}, "definitions": {"electron_barrier_eV": "The substrate's conduction edge less the Fermi level.", "hole_barrier_eV": "The Fermi level less the substrate's valence edge.", "work_of_separation_J_per_m2": "The energy to part the interface into two relaxed slabs, with the film still strained.", "shortest_distance_across_A": "The shortest distance between an atom of the substrate and one of the film.", "interface_dipole_eV": "How far joining raises the film's levels against the substrate's, from where a common vacuum level puts them."}, "search": ["the learned potential PET-MAD, with D3's dispersion, relaxed 48 placings of 6 pairs of endings, and has a work of separation of 2.90 J/m² for this one", "Ga₂AsP(001) is made neutral by a partly filled outer plane, and ends, before relaxing and in 2 cells of its face, in Ga, P₂ at 1.3 Å, Ga₂ at 2.7 Å", "Hf₃Si₂ ends, before relaxing and in one cell of its face, in Hf, Si at 0.9 Å, Hf at 1.2 Å, Hf at 2.3 Å", "Ga₂AsP's indices are on its ordered cell's axes, and its (001) is the (100) face of its parent zincblende"], "other_endings": ["in the same DFT with Ga₂AsP ending in Ga, As₂ at 1.4 Å, Ga₂ at 2.9 Å, which ranks 0.55 J/m² behind: electron barrier 0.99 eV, hole barrier 0.77 eV, dipole −0.69 eV and work of separation 2.20 J/m², with a bare ionisation energy of 4.93 eV for Ga₂AsP and Si–Ga nearest across (its joined cell's furthest atom, of Ga, moved 1.74 Å; less sure, for a rearranged joined cell and the start of a reaction or of mixing)", "in the same DFT with Hf₃Si₂ ending in Hf, Si at 0.3 Å, Hf at 1.2 Å, Si at 2.1 Å, which ranks 0.63 J/m² behind: electron barrier 1.09 eV, hole barrier 0.67 eV, dipole −0.54 eV and work of separation 2.30 J/m², with a bare work function of 3.88 eV for Hf₃Si₂ and Si–Ga nearest across (its joined cell's furthest atom, of P, moved 1.94 Å; less sure, for a rearranged joined cell and the start of a reaction or of mixing)"], "bonding": "shortest distance across 2.30 Å (Si–P, the film's atom first); contacts within 1.17 times their covalent radii and 0.7 Å of both atoms' shortest: Si–P 2.5 per nm² at 2.30–2.41 Å, Hf–P 17.2 per nm² at 2.44–3.09 Å, Si–Ga 3.3 per nm² at 2.46–2.54 Å, Hf–Ga 9.0 per nm² at 2.73–3.14 Å", "structure": {"cell_A": [[0.0, 7.824, 0.0], [-15.649, 0.0, 0.0], [0.0, 0.0, 48.0]], "symbols": "Ga As As Ga Ga P P Ga Ga As As Ga Ga P P Ga Ga As As Ga Ga P P Ga Ga As As Ga Ga P P Ga Ga As As Ga Ga P P Ga Ga As As Ga Ga P P Ga Ga As As Ga Ga P P Ga Ga As As Ga Ga P P Ga Ga As As Ga Ga P P Ga Ga As As Ga Ga P P Ga Ga As As Ga Ga P P Ga Ga As As Ga Ga P P Ga Ga As As Ga Ga P P Ga Ga As As Ga Ga P P Ga Ga As As Ga Ga P P Ga Ga As As Ga Ga P P Ga Si Hf Hf Si Hf Si Hf Hf Si Hf Si Hf Hf Si Hf Si Hf Hf Si Hf Si Hf Hf Si Hf Si Hf Hf Si Hf Si Hf Hf Si Hf Si Hf Hf Si Hf Si Hf Hf Si Hf Si Hf Hf Si Hf Si Hf Hf Si Hf Si Hf Hf Si Hf Si Hf Hf Si Hf Si Hf Hf Si Hf Si Hf Hf Si Hf Si Hf Hf Si Hf Si Hf Hf Si Hf Si Hf Hf Si Hf Si Hf Hf Si Hf Si Hf Hf Si Hf", "substrate_atoms": 128, "positions_from_the_learned_potential_A": [[-9.78, 3.92, 6.67], [-8.15, 0.0, 6.79], [-7.5, 3.92, 6.79], [-7.82, 5.87, 8.32], [-7.83, 1.96, 8.32], [-5.87, 1.95, 9.69], [-5.87, 5.88, 9.69], [-5.87, 3.91, 11.02], [-9.78, 3.91, 11.02], [-7.82, 0.0, 12.46], [-7.82, 3.91, 12.46], [-7.82, 5.87, 13.9], [-7.82, 1.96, 13.9], [-5.87, 1.96, 15.24], [-5.87, 5.87, 15.24], [-5.87, 3.91, 16.59], [-9.78, 3.91, 16.59], [-7.82, 0.0, 18.02], [-7.82, 3.91, 18.02], [-7.82, 5.87, 19.46], [-7.82, 1.96, 19.46], [-5.87, 1.96, 20.8], [-5.87, 5.87, 20.8], [-5.91, 3.89, 22.17], [-9.79, 3.91, 22.21], [-7.74, 7.82, 23.47], [-7.81, 3.93, 23.7], [-7.78, 5.99, 25.03], [-7.71, 1.86, 25.0], [-5.53, 1.8, 26.48], [-5.74, 6.04, 26.2], [-6.34, 3.99, 27.18], [-13.69, 0.0, 6.67], [-12.06, 3.92, 6.79], [-11.42, 0.01, 6.79], [-11.74, 1.96, 8.32], [-11.74, 5.87, 8.32], [-9.78, 5.86, 9.69], [-9.78, 1.96, 9.69], [-9.78, 0.0, 11.02], [-13.69, 0.0, 11.02], [-11.74, 3.91, 12.46], [-11.74, 0.0, 12.46], [-11.74, 1.96, 13.9], [-11.74, 5.87, 13.9], [-9.78, 5.87, 15.24], [-9.78, 1.96, 15.24], [-9.78, 0.0, 16.59], [-13.69, 0.0, 16.59], [-11.74, 3.91, 18.02], [-11.74, 0.0, 18.02], [-11.74, 1.96, 19.46], [-11.74, 5.87, 19.46], [-9.78, 5.87, 20.8], [-9.78, 1.96, 20.8], [-9.79, 0.01, 22.18], [-13.64, 7.8, 22.14], [-11.81, 3.84, 23.65], [-11.76, 7.81, 23.75], [-12.63, 1.92, 24.98], [-12.19, 5.79, 25.07], [-11.03, 5.02, 26.97], [-9.41, 1.2, 26.43], [-9.25, 6.64, 26.82], [-1.96, 3.92, 6.67], [-0.32, 0.0, 6.79], [-15.33, 3.92, 6.79], [-15.65, 5.87, 8.32], [-0.0, 1.96, 8.32], [-13.69, 1.95, 9.69], [-13.69, 5.88, 9.69], [-13.69, 3.91, 11.02], [-1.96, 3.91, 11.02], [0.0, 0.0, 12.46], [0.0, 3.91, 12.46], [0.0, 5.87, 13.9], [0.0, 1.96, 13.9], [-13.69, 1.96, 15.24], [-13.69, 5.87, 15.24], [-13.69, 3.91, 16.59], [-1.96, 3.91, 16.59], [0.0, 0.0, 18.02], [0.0, 3.91, 18.02], [0.0, 5.87, 19.46], [0.0, 1.96, 19.46], [-13.69, 1.96, 20.8], [-13.69, 5.87, 20.8], [-13.71, 3.93, 22.15], [-1.9, 3.9, 22.13], [-15.64, 0.12, 23.48], [-0.01, 3.99, 23.66], [-0.26, 6.07, 24.96], [-15.1, 2.0, 24.97], [-12.65, 1.78, 27.74], [-14.15, 6.39, 26.62], [-0.29, 3.32, 27.34], [-5.87, 0.0, 6.67], [-4.23, 3.92, 6.79], [-3.59, 0.01, 6.79], [-3.91, 1.96, 8.32], [-3.91, 5.87, 8.32], [-1.96, 5.86, 9.69], [-1.95, 1.96, 9.69], [-1.96, 0.0, 11.02], [-5.87, 0.0, 11.02], [-3.91, 3.91, 12.46], [-3.91, 0.0, 12.46], [-3.91, 1.96, 13.9], [-3.91, 5.87, 13.9], [-1.96, 5.87, 15.24], [-1.96, 1.96, 15.24], [-1.96, 0.0, 16.59], [-5.87, 0.0, 16.59], [-3.91, 3.91, 18.02], [-3.91, 0.0, 18.02], [-3.91, 1.96, 19.46], [-3.91, 5.87, 19.46], [-1.96, 5.87, 20.8], [-1.96, 1.96, 20.8], [-1.93, 0.01, 22.08], [-5.83, 0.02, 22.07], [-3.87, 3.77, 23.52], [-3.87, 0.02, 23.48], [-3.68, 1.88, 25.05], [-4.01, 5.79, 24.72], [-2.32, 6.24, 26.18], [-2.76, 2.02, 27.32], [-0.02, 0.66, 26.98], [-5.9, 3.79, 41.33], [-6.62, 6.27, 40.91], [-8.13, 3.24, 39.97], [-4.38, 6.84, 39.59], [-5.55, 4.49, 38.67], [-6.73, 2.14, 37.86], [-6.09, 7.32, 37.48], [-7.67, 4.17, 36.39], [-5.17, 5.26, 36.05], [-7.12, 1.36, 35.18], [-5.94, 3.71, 34.31], [-6.57, 6.35, 33.95], [-8.13, 3.23, 32.87], [-4.37, 6.84, 32.5], [-5.52, 4.46, 31.68], [-6.69, 2.12, 30.76], [-6.09, 7.31, 30.43], [-7.68, 4.2, 29.53], [-5.18, 5.23, 29.07], [-7.4, 1.36, 28.08], [-9.03, 5.36, 41.33], [-9.75, 0.02, 40.91], [-11.26, 4.81, 39.97], [-7.51, 0.58, 39.59], [-8.68, 6.05, 38.67], [-9.86, 3.7, 37.86], [-9.22, 1.06, 37.48], [-10.8, 5.74, 36.39], [-8.3, 6.83, 36.05], [-10.25, 2.92, 35.18], [-9.07, 5.28, 34.31], [-9.7, 0.09, 33.95], [-11.29, 4.8, 32.87], [-7.48, 0.59, 32.54], [-8.71, 6.07, 31.71], [-9.9, 3.72, 30.8], [-9.21, 1.1, 30.54], [-10.76, 5.8, 29.4], [-8.3, 6.81, 29.11], [-10.24, 2.89, 28.09], [-12.16, 6.92, 41.33], [-12.88, 1.58, 40.91], [-14.39, 6.37, 39.97], [-10.64, 2.15, 39.59], [-11.81, 7.62, 38.67], [-12.99, 5.27, 37.86], [-12.35, 2.63, 37.48], [-13.93, 7.3, 36.39], [-11.43, 0.57, 36.05], [-13.38, 4.49, 35.18], [-12.2, 6.84, 34.31], [-12.83, 1.66, 33.95], [-14.4, 6.35, 32.86], [-10.63, 2.17, 32.56], [-11.85, 7.64, 31.68], [-13.01, 5.28, 30.71], [-12.35, 2.62, 30.5], [-13.82, 7.37, 29.19], [-11.29, 0.52, 29.09], [-13.33, 4.39, 28.07], [-15.29, 0.66, 41.33], [-0.36, 3.15, 40.91], [-1.87, 0.11, 39.97], [-13.77, 3.71, 39.59], [-14.94, 1.36, 38.67], [-0.47, 6.83, 37.86], [-15.48, 4.19, 37.48], [-1.41, 1.04, 36.39], [-14.56, 2.13, 36.05], [-0.86, 6.05, 35.18], [-15.33, 0.58, 34.31], [-0.31, 3.22, 33.95], [-1.87, 0.1, 32.81], [-13.77, 3.72, 32.52], [-14.91, 1.33, 31.65], [-0.4, 6.81, 30.72], [-15.49, 4.16, 30.44], [-1.39, 1.03, 29.35], [-14.6, 2.1, 29.06], [-0.79, 5.96, 28.03], [-2.77, 2.23, 41.33], [-3.49, 4.71, 40.91], [-5.0, 1.68, 39.97], [-1.25, 5.28, 39.59], [-2.42, 2.92, 38.67], [-3.6, 0.57, 37.86], [-2.96, 5.76, 37.48], [-4.54, 2.61, 36.39], [-2.04, 3.7, 36.05], [-3.99, 7.62, 35.18], [-2.81, 2.15, 34.31], [-3.44, 4.79, 33.95], [-4.99, 1.65, 32.86], [-1.25, 5.28, 32.5], [-2.44, 2.91, 31.61], [-3.63, 0.59, 30.7], [-2.95, 5.79, 30.39], [-4.55, 2.61, 29.17], [-2.12, 3.71, 29.03], [-4.07, 7.49, 27.81]], "relaxed_positions_A": [[-9.78, 3.92, 6.67], [-8.15, 0.0, 6.79], [-7.5, 3.92, 6.79], [-7.82, 5.87, 8.32], [-7.83, 1.96, 8.32], [-5.87, 1.95, 9.69], [-5.87, 5.88, 9.69], [-5.87, 3.91, 11.02], [-9.78, 3.91, 11.02], [-7.82, 0.0, 12.46], [-7.82, 3.91, 12.46], [-7.82, 5.87, 13.9], [-7.82, 1.96, 13.9], [-5.87, 1.96, 15.24], [-5.87, 5.87, 15.24], [-5.87, 3.91, 16.59], [-9.78, 3.91, 16.59], [-7.82, 0.0, 18.02], [-7.82, 3.91, 18.02], [-7.82, 5.87, 19.46], [-7.82, 1.96, 19.46], [-5.87, 1.96, 20.8], [-5.87, 5.87, 20.8], [-5.91, 3.89, 22.18], [-9.78, 3.91, 22.22], [-7.75, 7.78, 23.48], [-7.81, 3.92, 23.72], [-7.78, 5.97, 25.1], [-7.69, 1.83, 24.99], [-5.56, 1.74, 26.46], [-5.69, 6.01, 26.23], [-6.28, 3.94, 27.2], [-13.69, 0.0, 6.67], [-12.06, 3.92, 6.79], [-11.42, 0.01, 6.79], [-11.74, 1.96, 8.32], [-11.74, 5.87, 8.32], [-9.78, 5.86, 9.69], [-9.78, 1.96, 9.69], [-9.78, 0.0, 11.02], [-13.69, 0.0, 11.02], [-11.74, 3.91, 12.46], [-11.74, 0.0, 12.46], [-11.74, 1.96, 13.9], [-11.74, 5.87, 13.9], [-9.78, 5.87, 15.24], [-9.78, 1.96, 15.24], [-9.78, 0.0, 16.59], [-13.69, 0.0, 16.59], [-11.74, 3.91, 18.02], [-11.74, 0.0, 18.02], [-11.74, 1.96, 19.46], [-11.74, 5.87, 19.46], [-9.78, 5.87, 20.8], [-9.78, 1.96, 20.8], [-9.78, 0.0, 22.18], [-13.63, 7.8, 22.14], [-11.81, 3.89, 23.66], [-11.73, 7.83, 23.73], [-12.65, 1.96, 24.93], [-12.19, 5.84, 25.11], [-11.0, 5.05, 26.98], [-9.44, 1.25, 26.39], [-9.26, 6.71, 26.86], [-1.96, 3.92, 6.67], [-0.32, 0.0, 6.79], [-15.33, 3.92, 6.79], [-15.65, 5.87, 8.32], [-0.0, 1.96, 8.32], [-13.69, 1.95, 9.69], [-13.69, 5.88, 9.69], [-13.69, 3.91, 11.02], [-1.96, 3.91, 11.02], [0.0, 0.0, 12.46], [0.0, 3.91, 12.46], [0.0, 5.87, 13.9], [0.0, 1.96, 13.9], [-13.69, 1.96, 15.24], [-13.69, 5.87, 15.24], [-13.69, 3.91, 16.59], [-1.96, 3.91, 16.59], [0.0, 0.0, 18.02], [0.0, 3.91, 18.02], [0.0, 5.87, 19.46], [0.0, 1.96, 19.46], [-13.69, 1.96, 20.8], [-13.69, 5.87, 20.8], [-13.72, 3.93, 22.16], [-1.91, 3.9, 22.13], [-15.63, 0.07, 23.48], [-0.02, 3.94, 23.67], [-0.2, 6.01, 24.99], [-15.13, 1.94, 25.0], [-12.7, 1.8, 27.79], [-14.12, 6.42, 26.63], [-0.27, 3.37, 27.37], [-5.87, 0.0, 6.67], [-4.23, 3.92, 6.79], [-3.59, 0.01, 6.79], [-3.91, 1.96, 8.32], [-3.91, 5.87, 8.32], [-1.96, 5.86, 9.69], [-1.95, 1.96, 9.69], [-1.96, 0.0, 11.02], [-5.87, 0.0, 11.02], [-3.91, 3.91, 12.46], [-3.91, 0.0, 12.46], [-3.91, 1.96, 13.9], [-3.91, 5.87, 13.9], [-1.96, 5.87, 15.24], [-1.96, 1.96, 15.24], [-1.96, 0.0, 16.59], [-5.87, 0.0, 16.59], [-3.91, 3.91, 18.02], [-3.91, 0.0, 18.02], [-3.91, 1.96, 19.46], [-3.91, 5.87, 19.46], [-1.96, 5.87, 20.8], [-1.96, 1.96, 20.8], [-1.93, 0.01, 22.09], [-5.84, 0.02, 22.07], [-3.86, 3.8, 23.54], [-3.88, 0.08, 23.47], [-3.66, 1.92, 25.09], [-3.97, 5.86, 24.72], [-2.28, 6.44, 26.18], [-2.74, 2.09, 27.38], [-0.08, 0.68, 27.03], [-5.93, 3.78, 41.38], [-6.64, 6.26, 40.96], [-8.16, 3.23, 40.02], [-4.4, 6.83, 39.65], [-5.58, 4.48, 38.72], [-6.75, 2.12, 37.92], [-6.12, 7.31, 37.53], [-7.69, 4.16, 36.44], [-5.19, 5.25, 36.1], [-7.14, 1.34, 35.23], [-5.96, 3.7, 34.36], [-6.6, 6.34, 34.01], [-8.16, 3.22, 32.9], [-4.39, 6.83, 32.56], [-5.54, 4.46, 31.71], [-6.73, 2.12, 30.78], [-6.12, 7.3, 30.5], [-7.71, 4.2, 29.53], [-5.2, 5.24, 29.09], [-7.41, 1.4, 28.1], [-9.06, 5.34, 41.38], [-9.77, 0.0, 40.96], [-11.29, 4.8, 40.02], [-7.53, 0.57, 39.65], [-8.71, 6.04, 38.72], [-9.88, 3.69, 37.92], [-9.25, 1.05, 37.53], [-10.82, 5.72, 36.44], [-8.32, 6.81, 36.1], [-10.27, 2.91, 35.23], [-9.09, 5.27, 34.36], [-9.73, 0.08, 34.01], [-11.31, 4.79, 32.91], [-7.52, 0.58, 32.57], [-8.73, 6.06, 31.74], [-9.93, 3.7, 30.81], [-9.24, 1.09, 30.56], [-10.78, 5.8, 29.43], [-8.3, 6.84, 29.12], [-10.29, 2.89, 28.11], [-12.19, 6.91, 41.38], [-12.9, 1.57, 40.96], [-14.42, 6.36, 40.02], [-10.66, 2.13, 39.65], [-11.84, 7.61, 38.72], [-13.01, 5.25, 37.92], [-12.38, 2.61, 37.53], [-13.95, 7.29, 36.44], [-11.45, 0.55, 36.1], [-13.4, 4.47, 35.23], [-12.22, 6.83, 34.36], [-12.86, 1.65, 34.01], [-14.42, 6.34, 32.9], [-10.66, 2.16, 32.6], [-11.86, 7.62, 31.73], [-13.03, 5.27, 30.74], [-12.39, 2.6, 30.52], [-13.83, 7.37, 29.22], [-11.32, 0.51, 29.09], [-13.36, 4.4, 28.11], [-15.32, 0.65, 41.38], [-0.38, 3.13, 40.96], [-1.9, 0.1, 40.02], [-13.79, 3.7, 39.65], [-14.97, 1.35, 38.72], [-0.49, 6.82, 37.92], [-15.51, 4.18, 37.53], [-1.43, 1.03, 36.44], [-14.58, 2.12, 36.1], [-0.88, 6.04, 35.23], [-15.35, 0.57, 34.36], [-0.34, 3.21, 34.01], [-1.89, 0.09, 32.86], [-13.79, 3.7, 32.56], [-14.94, 1.33, 31.7], [-0.42, 6.8, 30.76], [-15.5, 4.15, 30.49], [-1.41, 1.03, 29.42], [-14.63, 2.1, 29.11], [-0.81, 5.96, 28.07], [-2.8, 2.21, 41.38], [-3.51, 4.7, 40.96], [-5.03, 1.67, 40.02], [-1.27, 5.26, 39.65], [-2.45, 2.91, 38.72], [-3.62, 0.56, 37.92], [-2.99, 5.74, 37.53], [-4.56, 2.59, 36.44], [-2.06, 3.68, 36.1], [-4.01, 7.6, 35.23], [-2.83, 2.14, 34.36], [-3.47, 4.78, 34.01], [-5.02, 1.65, 32.9], [-1.27, 5.27, 32.55], [-2.47, 2.9, 31.68], [-3.66, 0.56, 30.76], [-2.98, 5.76, 30.44], [-4.58, 2.62, 29.26], [-2.12, 3.71, 29.06], [-4.1, 7.52, 27.85]], "largest_force_eV_per_A": 0.04}, "notes_on_the_results": {"known_limit": "Against measurements of liquid metals on crystals with a gap, this method's works of separation did worse than predicting no change. They are those of ideal, clean faces, and can be many times the measured ones, above all on diamond, SiC and nitrides. ", "warnings": ["Ga₂AsP's bare levels, and so the dipole, are those of its partly filled plane, and may be far from a real surface's. So may the line-up, where the crystals hardly bond.", "The joined cell has rearranged, moving an atom of Ga in Ga₂AsP by 2.3 Å, and another search could end elsewhere.", "The crystals have begun to react or mix, and the values include that. These atoms have lost at least half of their shortest bonds to their own crystal, and are bonded to the other: 1 P of Ga₂AsP (from Ga to Si) and 1 Ga of Ga₂AsP (from P to Si)."]}, "run_times": ["structure search with the learned potential PET-MAD and D3 (228 atoms): 568 s on 16 vCPUs (AMD EPYC).", "r²SCAN+rVV10 potentials and edges of a bulk crystal in our DFT code (4 atoms): 7 s on 16 vCPUs (Intel Xeon).", "HSE06 band edges of a bulk crystal in our DFT code (4 atoms): 6 s on 16 vCPUs (AMD EPYC).", "r²SCAN+rVV10 relaxation of a slab in our DFT code, 7 runs (100 to 228 atoms): 167 to 1,559 s each on 16 vCPUs (AMD EPYC, Intel Xeon).", "r²SCAN+rVV10 single point of a slab in our DFT code, 3 runs (228 atoms): 306 to 418 s each on 60 vCPUs (Intel Xeon).", "r²SCAN+rVV10 single point of a slab in our DFT code, 4 runs (100 to 128 atoms): 170 to 314 s each on 16 vCPUs (Intel Xeon)."]}